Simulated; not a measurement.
{"formula": "LaAgP2Se6", "space_group": "P-31c", "property": "Bader charges", "method": {"name": "r²SCAN+rVV10, with Bader's analysis of the density", "program": "our DFT code", "known_error": "In our tests on over 100 crystals, our DFT code's and VASP's mean charges of an element differed by 0.01 e in the median, and by about 0.3 e at most, in perchlorates, where our DFT code's match a calculation with all the electrons."}, "notes": ["A Bader charge is not an oxidation state: in a salt it's usually smaller, and in an alloy it also counts how the atoms share the space.", "Our own script averages the atoms' charges, and gives any maximum of the density on a bond between two like atoms of a non-metal or metalloid to those atoms.", "The remaining notes are on the crystal's structure and ground state.", "r²SCAN+rVV10 puts Cu's and Ag's filled d levels too high, so such a compound's gap is typically 0.6 to 1.1 eV too narrow, and can close."], "values": {"mean_charges_e": {"Ag": 0.34, "La": 1.87, "P": 0.44, "Se": -0.51}, "mean_basin_volumes_Å3": {"Ag": 20.4, "La": 22.3, "P": 15.0, "Se": 33.0}}, "structure": {"cell": {"a": 6.751, "c": 13.72}, "sites": [["Ag", "2c", "1/3", "2/3", 0.25], ["La", "2a", 0, 0, 0.25], ["P", "4f", "1/3", "2/3", 0.6668], ["Se", "12i", 0.0162, 0.3668, 0.618]], "relaxed_in": "r²SCAN+rVV10", "starting_structure": "a guess, made by putting other elements into another crystal's structure, and relaxing or resizing it with learned potentials"}, "ground_state": {"method": "r²SCAN+rVV10", "program": "our DFT code", "energy_above_hull_meV_per_atom": 53, "magnetic_order": "none"}, "run_times": {"this_property": ["Our DFT code, r²SCAN+rVV10 single point with Bader charges (20 atoms, 75 k-points): 19 s on 16 vCPUs (AMD EPYC)."]}}